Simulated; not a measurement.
{"formula": "Fr3CoH6", "space_group": "Fm-3m", "property": "Bader charges", "method": {"name": "r²SCAN, with Bader's analysis of the density", "program": "our DFT code", "known_error": "In our tests on over 100 crystals, our DFT code's and VASP's mean charges of an element differed by 0.01 e in the median, and by about 0.3 e at most, in perchlorates, where our DFT code's match a calculation with all the electrons."}, "notes": ["A Bader charge is not an oxidation state: in a salt it's usually smaller, and in an alloy it also counts how the atoms share the space.", "Our own script averages the atoms' charges, and gives any maximum of the density on a bond between two like atoms of a non-metal or metalloid to those atoms.", "The values leave out spin–orbit coupling.", "The remaining notes are on the crystal's structure and ground state.", "Nearly all the compounds of Fr from which the hull is built are copies of like elements' compounds, so a missing competing phase is likelier than usual.", "The gap in r²SCAN is typically 20 to 30% too narrow, by our tests."], "values": {"mean_charges_e": {"Fr": 0.79, "Co": 0.5, "H": -0.48}, "mean_basin_volumes_Å3": {"Fr": 38.9, "Co": 12.2, "H": 10.1}}, "structure": {"cell": {"a": 9.121}, "sites": [["Fr", "4a", 0, 0, 0], ["Fr", "8c", 0.25, 0.25, 0.25], ["Co", "4b", 0.5, 0.5, 0.5], ["H", "24e", 0.3281, 0, 0]], "relaxed_in": "r²SCAN", "starting_structure": "a guess, made by putting other elements into another crystal's structure, with its cell estimated from like compounds, by learned potentials and a fit to DFT's volumes"}, "ground_state": {"method": "r²SCAN", "program": "our DFT code", "energy_above_hull_meV_per_atom": 0, "magnetic_order": "none"}, "run_times": {"this_property": ["Our DFT code, r²SCAN single point with Bader charges (10 atoms, 6×6×6 k-mesh): 9 s on 4 vCPUs (Intel Xeon)."]}}